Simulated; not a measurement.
{"series": "Local modes of B_Ga–Li_Ga in wurtzite GaN, by charge", "what_changes": "the charge", "about": "These values are gathered from the members' own records, and the series may have further members that aren't given here. A pair of members is compared in the methods that have both. The methods disagree on it if two put it in opposite orders, each by more than any stated margin, and it's otherwise too close to tell if one is within that margin. Signs are counted likewise. A percentage is null where the mean size is within the margin. Agreement between methods doesn't show that they're right.", "quantities": [{"quantity": "the harmonic wavenumber of the highest local vibrational mode of the defect's light atoms and their neighbours, in cm⁻¹", "methods_and_checks": ["Plane-wave PAW DFT in VASP, by finite displacements, in cells of 64 to 224 sites. Each method relaxes the defect itself, on one fixed lattice. A mode counts as local only outside the host's phonon bands, so a defect with none may still vibrate faster than one whose mode lies in a gap between them. Another method's value is for the mode that is highest in r²SCAN, though it may not be that method's own highest. It's r²SCAN's value times their ratio, which may be from a smaller cell or fewer k-points. A small v is a vacancy. For modes of heavier atoms, r²SCAN passed a check against 45 measured lines in semiconductors, with none in an oxide. It found no mode for one. Its harmonic values of the rest were 2.0% off on average and 9% at worst, and its changes between defects in one host were 8% off, with the right sign in 269 of the 270 that were over 3%. HSE06 was about 2% off, and PBEsol and RPBE 3 to 4% too low."], "members": [{"member": "-2", "note": "In r²SCAN it lies 16% above the host's phonon bands. The light atom with the largest share is B (50%), which is nearest to N at 1.55 Å and N at 1.69 Å. The defect's other atoms may have a mode that lies higher, and above the bands.", "r²SCAN": 859.0, "HSE06": 873.0, "PBEsol": 850.0, "RPBE": 855.0}, {"member": "-1", "note": "In r²SCAN it lies 5% above the host's phonon bands, but so near them that the longest longitudinal optical waves, which the cell lacks, may reach it. The light atom with the largest share is B (47%), which is nearest to N at 1.60 Å and N at 1.65 Å.", "r²SCAN": 783.0, "HSE06": 806.0}], "agreement": {"margin": 10.0, "all methods": {"on_each_member's_sign": {"agree": 2, "disagree": 0}, "on_each_pair's_order": {"agree": 1, "disagree": 0}}, "HSE06 against r²SCAN": {"on_each_member's_sign": {"agree": 2, "disagree": 0}, "on_each_pair's_order": {"agree": 1, "disagree": 0}, "mean_difference": 18.5, "mean_absolute_difference_as_percent_of_the_mean_size": 2.3, "mean_absolute_difference_in_changes_between_members_as_percent_of_their_mean_size": 11.8}}}]}